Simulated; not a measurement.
{"formula": "Li3CmBi2", "space_group": "P-3m1", "property": "plasma frequency and Fermi velocity", "method": {"name": "r²SCAN", "program": "The DFT code and BoltzTraP2 26.3.1", "known_error": "In our tests on 28 metals, its plasma frequencies missed the measured ones by 13% in the median and were mostly too high, most of all in the magnets Fe and FeSn, at 1.7 and 2.6 times the measured."}, "notes": ["BoltzTraP2 interpolated the bands from 506 irreducible k-points. The sums over the Fermi surface are at 300 K, without spin–orbit coupling. The plasma frequency is Drude's, unscreened. All electrons are taken to have one mean free path λ, which isn't calculated. Correlations that make electrons heavier are left out.", "In reality an actinide's 5f bands are much changed by spin–orbit coupling and by correlation, which are left out, so these figures are only a rough guide wherever those bands reach the Fermi level.", "These are the figures of the magnetic order that is given, and can change much with that order.", "The remaining notes are on the crystal's structure and ground state.", "Nearly all the compounds of Cm from which the hull is built are copies of like elements' compounds, so a missing competing phase is likelier than usual.", "r²SCAN can choose the wrong magnetic order in a metal."], "caution": "Some of these results are doubtful; see the notes after them.", "values": {"plasma_frequency_eV": 0.86, "rms_fermi_velocity_1e5_m_per_s": 4.45, "resistivity_times_mean_free_path_1e-16_ohm_m2": 320, "lowest_plasma_frequency_eV": 0.78, "highest_plasma_frequency_eV": 1.01, "resistivity_times_mean_free_path_along_best_axis_1e-16_ohm_m2": 283, "resistivity_times_mean_free_path_along_worst_axis_1e-16_ohm_m2": 343, "spin_polarisation_of_current_percent": 100}, "structure": {"cell": {"a": 4.67, "c": 7.419}, "sites": [["Li", "1a", 0, 0, 0], ["Li", "2d", "1/3", "2/3", 0.1464], ["Cm", "1b", 0, 0, 0.5], ["Bi", "2d", "1/3", "2/3", 0.7501]], "relaxed_in": "r²SCAN", "starting_structure": "a guess, made by putting other elements into another crystal's structure, with its cell estimated from like compounds, by learned potentials and a fit to DFT's volumes"}, "ground_state": {"method": "r²SCAN", "program": "dft", "energy_above_hull_meV_per_atom": 0, "magnetic_order": "ferromagnetic", "kind_of_order_is_decided_in_this_method": false}, "notes_on_the_results": {"notes": ["The plasma frequency is 0.78 eV in the ab plane and 1.01 along c, with a root mean square of 0.86.", "The resistivity times λ is 343 × 10⁻¹⁶ Ω m² in the ab plane and 283 along c, with a harmonic mean of 320.", "The mean plasma frequency is 0.86 eV for the majority spin and 0.00 eV for the minority spin, which add in squares. In these sums the two spins have 0.03 and 0.00 states per eV and atom. With one relaxation time, the current's spin polarisation is 100%, in favour of the majority spin.", "In this method it has few carriers, whose number rests on a slight overlap of the bands, so these figures are only rough.", "The remaining notes are on the crystal's structure and ground state.", "The magnetic order is undecided, since the lowest states are too close to rank with confidence.", "The gap depends on the order: in r²SCAN and on the same k-points, another state, with opposed spins and no net moment, has a gap of 0.37 eV.", "Spin–orbit coupling takes the ground state's density of states at the Fermi level from 0.03 to 0.07 per eV per atom."]}, "run_times": {"this_property": ["r²SCAN single point with band energies, 5 runs (6 atoms, 756 k-points, spin-polarised): from 8 s (bands at 80 k-points) to 43 s (bands at 506 k-points) on 16 vCPUs, summing to 2.3 min.", "BoltzTraP2, band interpolation and Boltzmann transport, 3 runs (6 atoms, 4 bands): from 5 s (173 irreducible k-points) to 8 s (506 irreducible k-points) on 4 vCPUs (AMD EPYC), summing to 19 s.", "Together these used 39 vCPU-minutes."]}}